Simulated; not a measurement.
{"formula": "KS2", "space_group": "I-42d", "property": "Bader charges", "method": {"name": "r²SCAN+rVV10, with Bader's analysis of the density", "program": "our DFT code", "known_error": "In our tests on over 100 crystals, our DFT code's and VASP's mean charges of an element differed by 0.01 e in the median, and by about 0.3 e at most, in perchlorates, where our DFT code's match a calculation with all the electrons."}, "notes": ["Sites are numbered by element in the order of the structure's list, and are given only where an element's atoms differ by 0.05 e or more.", "A Bader charge is not an oxidation state: in a salt it's usually smaller, and in an alloy it also counts how the atoms share the space.", "Our own script averages the atoms' charges, and gives any maximum of the density on a bond between two like atoms of a non-metal or metalloid to those atoms.", "The remaining notes are on the crystal's structure and ground state.", "The gap in r²SCAN+rVV10 is typically 20 to 30% too narrow, by our tests."], "structure": {"cell": {"a": 10.36, "c": 12.43}, "sites": [["K", "8c", 0, 0, 0.1685], ["K", "8d", 0.2943, 0.25, 0.125], ["S", "16e", 0.0543, 0.2456, 0.2974], ["S", "16e", 0.1113, 0.6516, 0.6406]], "relaxed_in": "r²SCAN+rVV10", "starting_structure": "a guess, made by putting other elements into another crystal's structure, and relaxing or resizing it with learned potentials"}, "values": {"mean_charges_e": {"K": 0.82, "S": -0.41}, "charges_of_unlike_sites_e": {"S1": -0.65, "S2": -0.17}, "mean_basin_volumes_Å3": {"K": 21.5, "S": 30.9}}, "ground_state": {"method": "r²SCAN+rVV10", "program": "our DFT code", "energy_above_hull_meV_per_atom": 9, "magnetic_order": "none"}, "run_times": {"this_property": ["Our DFT code, r²SCAN+rVV10 single point with Bader charges (24 atoms, 75 k-points): 9 s on 16 vCPUs (AMD EPYC)."]}}